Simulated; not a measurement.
{"formula": "Y4Ru3Ag", "space_group": "P4/mmm", "property": "plasma frequency and Fermi velocity", "method": {"name": "r²SCAN", "program": "The DFT code and BoltzTraP2 26.3.1", "known_error": "In our tests on 28 metals, its plasma frequencies missed the measured ones by 13% in the median and were mostly too high, most of all in the magnets Fe and FeSn, at 1.7 and 2.6 times the measured."}, "notes": ["BoltzTraP2 interpolated the bands from 2000 irreducible k-points. The sums over the Fermi surface are at 300 K, without spin–orbit coupling. The plasma frequency is Drude's, unscreened. All electrons are taken to have one mean free path λ, which isn't calculated. Correlations that make electrons heavier are left out."], "values": {"plasma_frequency_eV": 4.67, "rms_fermi_velocity_1e5_m_per_s": 6.13, "resistivity_times_mean_free_path_1e-16_ohm_m2": 14.5, "lowest_plasma_frequency_eV": 4.22, "highest_plasma_frequency_eV": 5.45, "resistivity_times_mean_free_path_along_best_axis_1e-16_ohm_m2": 11.1, "resistivity_times_mean_free_path_along_worst_axis_1e-16_ohm_m2": 17.1}, "structure": {"cell": {"a": 3.42, "c": 14.106}, "sites": [["Y", "2g", 0, 0, 0.1189], ["Y", "2g", 0, 0, 0.3553], ["Ru", "1c", 0.5, 0.5, 0], ["Ru", "2h", 0.5, 0.5, 0.2439], ["Ag", "1d", 0.5, 0.5, 0.5]], "relaxed_in": "r²SCAN", "starting_structure": "a guess, made by putting other elements into another crystal's structure, and relaxing or resizing it with learned potentials"}, "ground_state": {"method": "r²SCAN", "program": "dft", "energy_above_hull_meV_per_atom": 9, "magnetic_order": "none"}, "notes_on_the_results": {"notes": ["The plasma frequency is 4.22 eV in the ab plane and 5.45 along c, with a root mean square of 4.67. On their own k-mesh, these sums have 0.46 states per eV and atom at the Fermi level.", "The resistivity times λ is 17.1 × 10⁻¹⁶ Ω m² in the ab plane and 11.1 along c, with a harmonic mean of 14.5."]}, "run_times": {"this_property": ["r²SCAN single point with band energies, 2 runs (8 atoms, 256 k-points): 19 s (bands at 63 k-points) and 21 s (bands at 132 k-points) on 4 vCPUs (AMD EPYC).", "r²SCAN single point with band energies, 8 runs (8 atoms, 256 k-points): from 10 s (bands at 320 k-points) to 19 s (bands at 1,000 k-points) on 16 vCPUs (AMD EPYC), summing to 1.9 min.", "BoltzTraP2, band interpolation and Boltzmann transport, 5 runs (8 atoms, 8 bands): from 6 s (63 irreducible k-points) to 37 s (2,000 irreducible k-points) on 4 vCPUs (AMD EPYC), summing to 72 s.", "Together these used 37 vCPU-minutes."]}}